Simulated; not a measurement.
{"material": "Cmcm Y₃Ge₄(001) on R-3m B₆P(01-12)", "family": "metals on semiconductors and insulators", "design": {"substrate": "B6P", "film": "Y3Ge4", "fit": 1}, "method": "One abrupt interface between two stoichiometric slabs in vacuum, at 0 K, with the film strained to the substrate. Indices are on the axes of each space group's standard setting. Each crystal was relaxed beforehand in r²SCAN+rVV10 in VASP. The learned potential PET-MAD ranked its faces and endings, and with D3 chose the arrangement, and but for magnetic metals and some other magnets set the film's thinning and inner displacements and each slab's far face, which DFT holds as they are. r²SCAN+rVV10 in our DFT code (PAW, 480 eV, dipole correction) relaxed up to 6 Å on each side of the interface, and the same atoms of each slab alone, for up to three pairs of endings. The values are those of the pair with the highest work of separation less the cost of its two cuts, which is the potential's less what the bare slabs gain in DFT. Band edges are those of the unstrained bulk crystals in HSE06, plus any spin–orbit shift from r²SCAN in VASP, lined up by the atoms' potentials in each slab's middle, and followed to the interface along any field there.", "check_against_measurements": {"summary": "The barriers were compared with published measurements on 249 pairs, whatever face was measured and with a pair's two barriers related by its measured gap, and were 0.45 eV off for electrons and 0.53 for holes (root mean square), with the largest misses on wide gaps. Their differences between two substrates under one metal beat predicting none, though for electrons only narrowly without the gaps of over 5 eV, but those between two metals on one substrate didn't: they were 0.44 eV off against 0.38, though 70% of those measured at 0.2 eV or more had the right sign. The works were compared with those of 62 pairs, mostly from liquid drops on ceramics or glass and then raised by 28% (the median by which the solid metals' calculated surface energies exceed their liquids' measured surface tensions), and were 0.76 J/m² too high on average, most of all on nitrides, SiC and diamond, and their differences were worse than predicting none (1.04 against 0.54 J/m²). The dipole is unchecked. Where two metals' barriers were calculated to differ by 0.65 eV or more, the measured difference was typically a third of that, so a ranking of metals is the calculation's, and may not hold in real contacts. The 25 electron barriers that were calculated at 0.6 eV or less, with 1.5 eV or more for holes, were 0.5 eV too low on average. About a fifth of the library was added after this comparison: most of its magnets, ordered alloys and semimetals, every crystal of over 24 atoms, and those with Pr, Nd or a noble gas. Eleven electron barriers with those metals, seven of them Cr's, were then 0.77 eV off, or 0.43 without Cr on BN, which was 2.2 eV too low. Three more were stopped unfinished.", "properties": {"electron barrier": {"bar": "missed, with an error in a change of substrate of 0.63 eV, against a bar of 0.40 and 1.31 for predicting no change", "least_change_taken_as_resolved": "0.65 eV"}, "hole barrier": {"bar": "missed, with an error in a change of substrate of 0.80 eV, against a bar of 0.40 and 1.71 for predicting no change", "least_change_taken_as_resolved": "0.8 eV"}}, "failed": {"a barrier's change between two metals on one substrate": "an error of 0.44 eV, against a bar of 0.40 and 0.38 for predicting no change", "work of separation": "an error in a change of 1.04 J/m², against a bar of 0.45 and 0.54 for predicting no change"}}, "known_limit": "Against measurements of liquid metals on crystals with a gap, this method's works of separation did worse than predicting no change. They are those of ideal, clean faces, and can be many times the measured ones, above all on diamond, SiC and nitrides.", "warnings": ["Nothing tests whether the two crystals would react, or whether this interface could be grown. Other faces, endings or oxygen contents can give very different values."], "substrate": {"formula": "B6P", "space_group": "R-3m", "lattice_lengths_A": [5.972, 5.972, 11.814], "face": "(01-12)", "cells_in_the_ending": 1, "outer_planes_before_relaxing": "B₃, P at 0.7 Å, B₃ at 1.1 Å, B₃ at 1.7 Å", "hse06_gap_eV": 3.2, "r2scan_rvv10_gap_without_spin_orbit_coupling_eV": 2.64, "spin_orbit_coupling_included": false, "bare_ionisation_energy_eV": 6.59, "bare_electron_affinity_eV": 3.39}, "film": {"formula": "Y3Ge4", "space_group": "Cmcm", "lattice_lengths_A": [4.066, 10.633, 14.208], "face": "(001)", "cells_in_the_ending": 1, "outer_planes_before_relaxing": "YGe, Ge at 1.5 Å, YGe at 3.0 Å", "note": "The lattice lengths are the unstrained crystal's, and the bare levels the strained film's.", "bare_work_function_eV": 4.06}, "fit": "3 cells of Y₃Ge₄(001) on 2 of B₆P(01-12), with [3-10] along [2-201], in 62.5 Å² and 182 atoms; the film is strained by −1.6% and −2.1% in the plane and +1.5% along its normal", "values": {"electron_barrier_eV": 1.38, "hole_barrier_eV": 1.82, "work_of_separation_J_per_m2": 2.52, "shortest_distance_across_A": 2.08, "interface_dipole_eV": -0.71}, "standard_errors": {"work_of_separation_J_per_m2": 0.06, "electron_barrier_eV": 0.17, "hole_barrier_eV": 0.17, "interface_dipole_eV": 0.42, "shortest_distance_across_A": 0.01}, "definitions": {"electron_barrier_eV": "The substrate's conduction edge less the Fermi level.", "hole_barrier_eV": "The Fermi level less the substrate's valence edge.", "work_of_separation_J_per_m2": "The energy to part the interface into two relaxed slabs, with the film still strained.", "shortest_distance_across_A": "The shortest distance between an atom of the substrate and one of the film.", "interface_dipole_eV": "How far joining raises the film's levels against the substrate's, from where a common vacuum level puts them.", "standard_errors": "Rough allowances for tied endings, a field in a slab, charge in r²SCAN's bands or a semimetal's gap on the k-mesh. They aren't statistical, and leave out the method's own error."}, "search": ["the learned potential PET-MAD, with D3's dispersion, relaxed 48 placings of 3 pairs of endings, and has a work of separation of 2.79 J/m² for this one", "B₆P ends, before relaxing and in one cell of its face, in B₃, P at 0.7 Å, B₃ at 1.1 Å, B₃ at 1.7 Å", "Y₃Ge₄ ends, before relaxing and in one cell of its face, in YGe, Ge at 1.5 Å, YGe at 3.0 Å"], "other_endings": ["in the same DFT with Y₃Ge₄ ending in YGe, YGe at 2.2 Å, which ranks 0.04 J/m² behind: electron barrier 1.04 eV, hole barrier 2.16 eV, dipole −1.56 eV and work of separation 2.40 J/m² (its joined cell's furthest atom, of Ge, moved 0.32 Å)", "in the same DFT with Y₃Ge₄ ending in Ge, YGe at 1.5 Å, which ranks 0.28 J/m² behind: electron barrier 0.98 eV, hole barrier 2.23 eV, dipole +0.09 eV and work of separation 2.13 J/m² (its joined cell's furthest atom, of Ge, moved 0.83 Å)", "another pair of endings ties with the first, in this ranking or in the potential's alone, so its values could have come first"], "bonding": "shortest distance across 2.08 Å (Ge–B, the film's atom first); contacts within 1.17 times their covalent radii and 0.7 Å of both atoms' shortest: Ge–B 8.0 per nm² at 2.08–2.17 Å, Y–B 1.6 per nm² at 2.71 Å, Y–P 3.2 per nm² at 2.79 Å", "structure": {"cell_A": [[5.234, 5.972, 0.0], [-5.234, 5.972, 0.0], [0.0, 0.0, 46.08]], "symbols": "B B B P B B B B B B P B B B B B B P B B B B B B P B B B B B B P B B B B B B P B B B B B B P B B B B B B P B B B B B B P B B B B B B P B B B B B B P B B B B B B P B B B B B B P B B B B B B P B B B B B B P B B B B B B P B B B B B B P B B B B B B P B B B B B B P B B B B B B P B B B Y Ge Ge Y Ge Y Ge Y Ge Ge Y Ge Y Ge Y Ge Ge Y Ge Y Ge Y Ge Ge Y Ge Y Ge Y Ge Ge Y Ge Y Ge Y Ge Ge Y Ge Y Ge", "substrate_atoms": 140, "positions_from_the_learned_potential_A": [[-1.32, 8.96, 6.88], [0.07, 2.18, 6.99], [0.07, 3.8, 7.0], [-2.46, 5.97, 7.24], [-1.39, 7.49, 7.75], [3.85, 4.46, 7.76], [1.21, 2.99, 8.08], [-2.34, 8.96, 8.25], [0.22, 4.43, 8.57], [0.23, 1.54, 8.57], [-3.96, 5.97, 8.89], [-1.26, 9.89, 9.46], [-1.26, 8.02, 9.46], [0.23, 2.99, 9.58], [-3.17, 5.97, 10.62], [3.54, 5.03, 10.72], [-1.69, 6.92, 10.72], [1.08, 2.98, 11.3], [2.08, 4.58, 11.65], [-3.15, 7.37, 11.65], [-0.61, 5.97, 11.94], [-4.13, 5.97, 12.14], [-1.59, 7.37, 12.42], [3.65, 4.58, 12.42], [-0.6, 8.96, 12.77], [-3.06, 6.91, 13.36], [2.18, 5.03, 13.36], [-1.56, 5.97, 13.47], [0.23, 2.99, 14.49], [1.72, 2.05, 14.61], [1.72, 3.92, 14.61], [-0.74, 5.97, 15.19], [0.25, 1.59, 15.54], [0.25, 4.38, 15.54], [-2.44, 8.96, 15.83], [-0.72, 8.96, 16.03], [1.82, 4.38, 16.31], [-3.41, 7.56, 16.31], [-2.42, 5.97, 16.67], [0.35, 3.92, 17.25], [0.35, 2.05, 17.25], [1.84, 2.99, 17.36], [-1.6, 5.97, 18.39], [-0.1, 11.01, 18.5], [-0.1, 6.91, 18.5], [-2.57, 8.96, 19.08], [3.66, 4.58, 19.44], [-1.57, 7.37, 19.44], [-4.27, 5.97, 19.72], [-2.55, 5.97, 19.92], [-0.01, 7.37, 20.2], [-0.01, 10.55, 20.2], [0.99, 2.98, 20.55], [-1.47, 6.91, 21.14], [3.76, 5.02, 21.14], [-5.23, 5.97, 21.24], [1.83, 2.98, 22.26], [-1.92, 8.02, 22.4], [3.32, 3.92, 22.4], [-4.4, 5.95, 22.95], [-3.41, 7.53, 23.3], [1.83, 4.41, 23.3], [-0.86, 8.96, 23.64], [0.86, 2.98, 23.75], [3.39, 4.41, 24.1], [-1.84, 7.53, 24.1], [4.46, 5.95, 24.52], [1.9, 3.86, 24.94], [-3.34, 8.08, 24.94], [-1.86, 8.96, 25.1], [-1.32, 2.99, 6.88], [0.07, 8.15, 6.99], [0.07, 9.77, 7.0], [2.77, 5.97, 7.24], [3.85, 7.49, 7.75], [-1.39, 4.46, 7.76], [1.21, 8.96, 8.08], [-2.34, 2.99, 8.25], [0.22, 10.4, 8.57], [0.23, 7.52, 8.57], [1.27, 5.97, 8.89], [-1.26, 3.92, 9.46], [-1.26, 2.05, 9.46], [0.23, 8.96, 9.58], [2.07, 5.97, 10.62], [-1.69, 5.03, 10.72], [3.55, 6.92, 10.72], [1.08, 8.96, 11.3], [-3.15, 4.58, 11.65], [2.08, 7.37, 11.65], [4.62, 5.97, 11.94], [1.11, 5.97, 12.14], [3.65, 7.37, 12.42], [-1.59, 4.58, 12.42], [-0.6, 2.99, 12.77], [2.18, 6.91, 13.36], [-3.06, 5.03, 13.36], [3.67, 5.97, 13.47], [0.23, 8.96, 14.49], [1.72, 8.02, 14.61], [1.72, 9.9, 14.61], [4.5, 5.97, 15.19], [0.25, 7.56, 15.54], [0.25, 10.35, 15.54], [-2.44, 2.99, 15.83], [-0.72, 2.99, 16.03], [-3.41, 4.38, 16.31], [1.82, 7.56, 16.31], [2.81, 5.97, 16.67], [0.35, 9.9, 17.25], [0.35, 8.02, 17.25], [1.84, 8.96, 17.36], [3.64, 5.97, 18.39], [-0.1, 5.03, 18.5], [-0.1, 0.94, 18.5], [-2.57, 2.99, 19.08], [-1.57, 4.58, 19.44], [3.66, 7.37, 19.44], [0.97, 5.97, 19.72], [2.69, 5.97, 19.92], [-0.01, 1.39, 20.2], [-0.01, 4.58, 20.2], [0.98, 8.96, 20.55], [3.76, 6.91, 21.13], [-1.47, 5.03, 21.13], [0.01, 5.98, 21.24], [1.83, 8.96, 22.27], [3.33, 8.02, 22.38], [-1.91, 3.92, 22.38], [0.83, 5.99, 22.95], [1.86, 7.55, 23.3], [-3.38, 4.39, 23.3], [-0.84, 2.98, 23.6], [0.88, 8.96, 23.8], [-1.78, 4.4, 24.08], [3.46, 7.54, 24.07], [-0.78, 5.99, 24.52], [-3.24, 3.87, 24.96], [1.99, 8.07, 24.96], [-1.74, 2.98, 25.13], [-1.92, 6.97, 39.17], [-4.14, 4.98, 39.2], [-2.64, 4.98, 37.14], [0.38, 1.0, 36.93], [-1.4, 2.99, 35.57], [-3.16, 4.98, 34.17], [-0.13, 1.0, 33.97], [4.34, 4.98, 31.94], [-3.74, 6.95, 31.94], [-0.11, 1.04, 29.94], [-3.14, 4.97, 29.61], [-2.01, 2.98, 27.5], [0.03, 1.06, 26.92], [-3.12, 5.1, 26.68], [-1.92, 2.99, 39.17], [1.09, 6.97, 39.2], [2.59, 6.97, 37.14], [0.38, 8.96, 36.93], [3.84, 4.98, 35.57], [2.08, 6.97, 34.17], [-0.13, 8.97, 33.97], [-0.89, 6.97, 31.94], [1.49, 8.94, 31.94], [-0.09, 8.95, 29.95], [2.09, 6.96, 29.6], [4.1, 4.97, 28.75], [0.1, 8.95, 26.88], [2.13, 6.83, 26.68], [3.32, 4.98, 39.17], [1.09, 2.99, 39.2], [2.59, 2.99, 37.14], [0.38, 4.98, 36.93], [-1.4, 6.97, 35.57], [2.08, 2.99, 34.17], [-0.13, 4.98, 33.97], [-0.89, 2.99, 31.94], [1.49, 4.96, 31.94], [-0.11, 4.92, 29.93], [2.11, 2.98, 29.77], [-1.14, 6.96, 28.75], [0.03, 4.9, 26.92], [2.27, 2.98, 26.88]], "relaxed_positions_A": [[-1.32, 8.96, 6.88], [0.07, 2.18, 6.99], [0.07, 3.8, 7.0], [-2.46, 5.97, 7.24], [-1.39, 7.49, 7.75], [3.85, 4.46, 7.76], [1.21, 2.99, 8.08], [-2.34, 8.96, 8.25], [0.22, 4.43, 8.57], [0.23, 1.54, 8.57], [-3.96, 5.97, 8.89], [-1.26, 9.89, 9.46], [-1.26, 8.02, 9.46], [0.23, 2.99, 9.58], [-3.17, 5.97, 10.62], [3.54, 5.03, 10.72], [-1.69, 6.92, 10.72], [1.08, 2.98, 11.3], [2.08, 4.58, 11.65], [-3.15, 7.37, 11.65], [-0.61, 5.97, 11.94], [-4.13, 5.97, 12.14], [-1.59, 7.37, 12.42], [3.65, 4.58, 12.42], [-0.6, 8.96, 12.77], [-3.06, 6.91, 13.36], [2.18, 5.03, 13.36], [-1.56, 5.97, 13.47], [0.23, 2.99, 14.49], [1.72, 2.05, 14.61], [1.72, 3.92, 14.61], [-0.74, 5.97, 15.19], [0.25, 1.59, 15.54], [0.25, 4.38, 15.54], [-2.44, 8.96, 15.83], [-0.72, 8.96, 16.03], [1.82, 4.38, 16.31], [-3.41, 7.56, 16.31], [-2.42, 5.97, 16.67], [0.35, 3.92, 17.25], [0.35, 2.05, 17.25], [1.84, 2.99, 17.36], [-1.6, 5.97, 18.39], [-0.1, 11.01, 18.5], [-0.1, 6.91, 18.5], [-2.57, 8.96, 19.08], [3.66, 4.58, 19.44], [-1.57, 7.37, 19.44], [-4.27, 5.97, 19.72], [-2.55, 5.97, 19.92], [-0.01, 7.37, 20.2], [-0.01, 10.55, 20.2], [0.99, 2.99, 20.56], [-1.48, 6.91, 21.14], [3.76, 5.03, 21.14], [-5.22, 5.97, 21.25], [1.82, 2.99, 22.28], [-1.93, 8.0, 22.42], [3.31, 3.94, 22.42], [-4.42, 5.96, 22.98], [-3.41, 7.53, 23.31], [1.82, 4.41, 23.31], [-0.86, 8.96, 23.67], [0.85, 2.98, 23.76], [3.39, 4.41, 24.12], [-1.85, 7.53, 24.12], [4.44, 5.96, 24.56], [1.88, 3.87, 24.97], [-3.35, 8.07, 24.97], [-1.85, 8.96, 25.14], [-1.32, 2.99, 6.88], [0.07, 8.15, 6.99], [0.07, 9.77, 7.0], [2.77, 5.97, 7.24], [3.85, 7.49, 7.75], [-1.39, 4.46, 7.76], [1.21, 8.96, 8.08], [-2.34, 2.99, 8.25], [0.22, 10.4, 8.57], [0.23, 7.52, 8.57], [1.27, 5.97, 8.89], [-1.26, 3.92, 9.46], [-1.26, 2.05, 9.46], [0.23, 8.96, 9.58], [2.07, 5.97, 10.62], [-1.69, 5.03, 10.72], [3.55, 6.92, 10.72], [1.08, 8.96, 11.3], [-3.15, 4.58, 11.65], [2.08, 7.37, 11.65], [4.62, 5.97, 11.94], [1.11, 5.97, 12.14], [3.65, 7.37, 12.42], [-1.59, 4.58, 12.42], [-0.6, 2.99, 12.77], [2.18, 6.91, 13.36], [-3.06, 5.03, 13.36], [3.67, 5.97, 13.47], [0.23, 8.96, 14.49], [1.72, 8.02, 14.61], [1.72, 9.9, 14.61], [4.5, 5.97, 15.19], [0.25, 7.56, 15.54], [0.25, 10.35, 15.54], [-2.44, 2.99, 15.83], [-0.72, 2.99, 16.03], [-3.41, 4.38, 16.31], [1.82, 7.56, 16.31], [2.81, 5.97, 16.67], [0.35, 9.9, 17.25], [0.35, 8.02, 17.25], [1.84, 8.96, 17.36], [3.64, 5.97, 18.39], [-0.1, 5.03, 18.5], [-0.1, 0.94, 18.5], [-2.57, 2.99, 19.08], [-1.57, 4.58, 19.44], [3.66, 7.37, 19.44], [0.97, 5.97, 19.72], [2.69, 5.97, 19.92], [-0.01, 1.39, 20.2], [-0.01, 4.58, 20.2], [0.98, 8.96, 20.56], [3.76, 6.91, 21.14], [-1.48, 5.04, 21.14], [0.02, 5.98, 21.25], [1.81, 8.96, 22.28], [3.31, 8.01, 22.39], [-1.92, 3.93, 22.39], [0.82, 5.99, 22.98], [1.84, 7.55, 23.33], [-3.39, 4.39, 23.33], [-0.85, 2.98, 23.6], [0.87, 8.96, 23.82], [-1.79, 4.4, 24.09], [3.44, 7.55, 24.09], [-0.79, 5.98, 24.56], [-3.25, 3.88, 24.99], [1.99, 8.06, 24.99], [-1.76, 2.98, 25.15], [-1.96, 6.97, 39.23], [-4.19, 4.98, 39.26], [-2.69, 4.98, 37.21], [0.33, 1.0, 36.99], [-1.44, 2.99, 35.63], [-3.2, 4.98, 34.23], [-0.18, 1.0, 34.04], [4.3, 4.98, 32.01], [-3.79, 6.95, 32.01], [-0.14, 1.03, 30.01], [-3.16, 4.98, 29.65], [-1.94, 2.98, 27.55], [0.05, 1.02, 27.0], [-3.08, 5.1, 26.73], [-1.96, 2.99, 39.23], [1.05, 6.97, 39.26], [2.55, 6.97, 37.21], [0.33, 8.96, 36.99], [3.79, 4.98, 35.63], [2.03, 6.97, 34.23], [-0.18, 8.97, 34.04], [-0.94, 6.97, 32.01], [1.45, 8.94, 32.01], [-0.1, 8.96, 29.98], [2.07, 6.96, 29.66], [4.05, 4.96, 28.78], [0.14, 8.95, 26.98], [2.15, 6.84, 26.72], [3.27, 4.98, 39.23], [1.05, 2.99, 39.26], [2.55, 2.99, 37.21], [0.33, 4.98, 36.99], [-1.44, 6.97, 35.63], [2.03, 2.99, 34.23], [-0.18, 4.98, 34.04], [-0.94, 2.99, 32.01], [1.45, 4.96, 32.01], [-0.14, 4.93, 30.01], [2.08, 2.98, 29.82], [-1.19, 6.98, 28.78], [0.05, 4.94, 27.0], [2.29, 2.98, 26.91]], "largest_force_eV_per_A": 0.029}, "run_times": ["structure search with the learned potential PET-MAD and D3 (182 atoms): 481 s on 16 vCPUs (AMD EPYC).", "r²SCAN+rVV10 potentials and edges of a bulk crystal in our DFT code (14 atoms): 3 s on 16 vCPUs (AMD EPYC).", "HSE06 band edges of a bulk crystal in our DFT code (14 atoms): 8 s on 16 vCPUs (AMD EPYC).", "r²SCAN+rVV10 relaxation of a slab in our DFT code, 7 runs (42 to 182 atoms): 38 to 933 s each on 16 vCPUs (Intel Xeon).", "r²SCAN+rVV10 single point of a slab in our DFT code, 7 runs (42 to 182 atoms): 34 to 398 s each on 16 vCPUs (AMD EPYC, Intel Xeon)."]}